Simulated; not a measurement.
{"property": "local vibrational modes of a defect", "host": "α-quartz SiO₂", "formula": "SiO2", "defect": "As on a site of Si paired with an interstitial O", "symbol": "As_Si–O_i", "charge": "+1", "space_group_of_the_host": "P3_221", "series": ["Local modes of an interstitial O paired with another defect, in α-quartz SiO₂", "Local modes of As_Si–O_i in α-quartz SiO₂, by charge", "Local modes of As_Si–O_i(+1) across hosts"], "method": "Every value is calculated by DFT, and not measured, in the plane-wave PAW program VASP 6.6.1, and is in the meta-GGA r²SCAN unless it's under another method's name. The cell has 72 sites, on the lattice of r²SCAN in our DFT code, with one mean-value k-point, a cutoff of 500 eV and the PAW files As_GW, O_GW_new and Si. Its charge has a uniform background, and its forces no correction for that. Each run began with a rough one in PBEsol, from neutral atoms, whose mismatch in charge can set off a BRMIX warning there. The form and spin that it starts from were the lowest at this charge in HSE06, in a search of many sites, shapes and spins in our DFT code, on an earlier build, in which this charge is stable for some Fermi levels. That leaves out states whose carrier spreads into the host's bands. Such a search misses a lower form in about 4% of cases. r²SCAN relaxed that start, and moved the light atom (O#1) by ±0.02 Å along three axes. The other force constants began as the perfect supercell's in r²SCAN, with guessed springs for new bonds. Those that a local mode needs were then calculated, by further moves along it, until at least 95% of it lay along calculated moves. That analysis is by our own code. To compare methods, the screened hybrid HSE06 and the GGAs PBEsol and RPBE were each set to relax the defect in that cell, and to move it there along the highest of those modes, up to three (only the highest of a degenerate set), allowing for a small change in their shape. All keep that one lattice. Each method's own would change its values. There is no dispersion term, spin–orbit coupling, temperature or zero-point expansion of the lattice.", "lab_check": "For modes of heavier atoms, r²SCAN passed a check against 45 measured lines in semiconductors, with none in an oxide. It found no mode for one. Its harmonic values of the rest were 2.0% off on average and 9% at worst, and its changes between defects in one host were 8% off, with the right sign in 269 of the 270 that were over 3%. HSE06 was about 2% off, and PBEsol and RPBE 3 to 4% too low. Over both H and heavier atoms, 45 isotope shifts were 4.6% off. Most of the measured lines were read in abstracts, reviews and tables, and no mode in a gap of the host's bands was among them.", "known_error": "In 95 defects in oxides, nitrides and other crystals with wide gaps, a cell of about twice this size changed local modes by 0.5% on average and 2.6% at most, but for one that relaxed otherwise. A 2×2×2 k-mesh changed those of about 120 defects by 0.2% on average and 3% at most. Harder PAW files at 950 eV changed 115 defects' modes by 0.5% on average and 7% at most. Moving every atom changed three defects' by at most 0.2%. A mode near a band's edge can count as local in one cell and not in another, and one can be missed if it's weakly localised, above all in a gap, or if it lies mostly on a displaced neighbour. Under 1,000 cm⁻¹ HSE06's values, which come from its forces, are now and then rough. ", "definitions": "A local mode here lies outside the perfect crystal's phonon bands (over 1% above their top, or in a gap and 2.5% clear of them), and has at least 30% of its kinetic energy on the light atoms and their neighbours. The defect's other atoms may have modes of their own, which are given apart, and only where they were calculated and lie over 2% above the bands. The point group is that of the atoms within about 3 Å of the defect, to 0.05 Å. Modes that it makes degenerate are given as one, at their mean, since the cell's shape and its k-points can split them, and can lower the point group too. Wavenumbers are harmonic unless they're called anharmonic, and are for each element's commonest isotope. Whether a mode shows in infrared absorption or Raman scattering isn't calculated. A light atom's force constants and own wavenumbers are with every other atom held, along its three principal axes, and aren't lines of a spectrum. Its quartiles are those of the wavenumbers among which its kinetic energy along that axis is shared once all atoms move. Inside the host's bands these are rough, since they rest mostly on the perfect crystal's force constants, and are no sharp lines. A small v is a vacancy.", "notes": ["HSE06 has no value for a mode that may mix strongly with others in that method, or that it found unstable."], "structure_in_r²SCAN": {"shape": "One As lies 0.34 Å from a 4-fold site of Si, with 4 O at 1.67 to 1.73 Å. One O lies 0.82 Å from a 2-fold site of O, with 1 O at 1.47 Å and 1 As at 1.73 Å. Those two atoms are 1.73 Å apart.", "point_group": "C1", "atoms_Å": {"O#1": "0.000 0.000 0.000", "O#2": "0.878 0.273 -1.150", "As#3": "0.417 1.403 0.918", "Si#4": "1.767 -1.119 -1.402"}, "largest_force_left_eV/Å": 0.007}, "electrons_in_r²SCAN": {"net_spin_μB": 0, "least_gap_within_one_spin_at_the_k_point_eV": 4.87, "energies_of_other_net_spins_above_it_unrelaxed_eV": {"2 μB": 4.1}}, "top_of_the_host's_phonon_bands_in_r²SCAN": "1226 cm⁻¹, from the force constants of a perfect cell of 144 sites. Those lack the long-range field of the longest longitudinal optical waves, which may lie higher, or in a gap. Without that field a gap among the optical bands can also close, and a mode in it then isn't listed.", "local_modes": [{"r²SCAN_wavenumber_cm⁻¹": 968, "degeneracy": 1, "lies": "in the gap between the host's phonon bands, from 861 to 1062 cm⁻¹", "shares_of_its_kinetic_energy": {"O#2": 0.51, "O#1": 0.3, "Si#4": 0.08}, "moves_for_a_longest_of_1": {"O#1": "-0.34 0.16 0.66", "O#2": "0.66 -0.40 -0.64", "As#3": "-0.03 -0.01 -0.04", "Si#4": "-0.12 0.27 0.04"}, "changes_of_bonds_with_those_moves": {"O#1–O#2": 1.51, "O#1–As#3": -0.45}, "direction_of_O#1's_move": "30° from the c axis", "isotopes_in_r²SCAN": [{"change": "¹⁸O in place of ¹⁶O at O#1", "wavenumber_cm⁻¹": 952, "shift_cm⁻¹": -16.2}, {"change": "¹⁸O in place of ¹⁶O at O#2", "wavenumber_cm⁻¹": 939, "shift_cm⁻¹": -28.8}], "by_method_cm⁻¹": {"r²SCAN": 968, "PBEsol": 945, "RPBE": 915}, "methods'_range_as_%_of_their_mean": 5.6}], "light_atoms_in_r²SCAN": [{"atom": "O#1", "neighbours_Å": {"O#2": 1.473, "As#3": 1.727}, "angle_between_them_°": 97, "principal_axes": [{"axis": "-0.05 0.68 0.73", "force_constant_eV/Å²": 33.8, "own_wavenumber_cm⁻¹": 758, "quartiles_cm⁻¹": [710, 790, 810]}, {"axis": "0.70 0.55 -0.47", "force_constant_eV/Å²": 23.4, "own_wavenumber_cm⁻¹": 630, "quartiles_cm⁻¹": [220, 730, 790]}, {"axis": "0.72 -0.48 0.50", "force_constant_eV/Å²": 3.66, "own_wavenumber_cm⁻¹": 250, "quartiles_cm⁻¹": [180, 270, 280]}]}], "bonds_by_method_Å": {"O#1–O#2": {"r²SCAN": 1.473, "HSE06": 1.436, "PBEsol": 1.466, "RPBE": 1.489}}, "host_crystal": {"primitive_cell_Å": ["4.9192 0.0000 0.0000", "-2.4596 4.2602 0.0000", "0.0000 0.0000 5.4160"], "supercell_matrices": {"72 sites": [[-1, -2, -1], [1, 2, -1], [2, 0, -1]]}}, "run_times": ["r²SCAN relaxation, force constants and local modes, in VASP, in the small cell (73 atoms): 2,022 s on 16 vCPUs (AMD EPYC).", "HSE06 relaxation and displacements, in VASP, in the small cell (73 atoms): 2,930 s on 16 vCPUs (AMD EPYC).", "PBEsol relaxation and displacements, in VASP, in the small cell (73 atoms): 341 s on 16 vCPUs (AMD EPYC).", "RPBE relaxation and displacements, in VASP, in the small cell (73 atoms): 300 s on 16 vCPUs (AMD EPYC).", "r²SCAN single point at another spin, in VASP, in the small cell (73 atoms): 98 s on 16 vCPUs (Intel Xeon)."]}